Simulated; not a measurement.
{"material": "F-43m HfPdSn(110) on P4₂/mnm FeGa₃(101)", "family": "junctions of semiconductors and insulators", "design": {"substrate": "FeGa3", "film": "HfPdSn", "fit": 1}, "method": "One abrupt interface between two stoichiometric slabs in vacuum, at 0 K, with the film strained to the substrate. Indices are on the axes of each space group's standard setting. Each crystal was relaxed beforehand in r²SCAN+rVV10 in VASP. The learned potential PET-MAD ranked its faces and endings, and with D3 chose the arrangement, and but for magnetic metals and some other magnets set the film's thinning and inner displacements and each slab's far face, which DFT holds as they are. r²SCAN+rVV10 in our DFT code (PAW, 480 eV, dipole correction) relaxed up to 6 Å on each side of the interface, and the same atoms of each slab alone, for up to three pairs of endings. The values are those of the pair with the highest work of separation less the cost of its two cuts, which is the potential's less what the bare slabs gain in DFT. That pair's bare substrate is then looked up in a table, made once beforehand, of the slabs that this library's calculations relaxed for the same cut of that face. The lowest in the same cell and on the same k-mesh is taken, unless one on another mesh, or in a smaller cell that tiles this one, is clearly lower. Any with more paired anions is passed over. The table's slab is run as it stands, in this cell and on this k-mesh, and here it's 0.22 J/m² lower than the search's own. So the work of separation, the substrate's bare levels and the dipole are that slab's. The bare film is the search's own, and may not be its lowest. The field that carries the joined cell's band edges to the interface is still fitted with the search's own slab. Band edges are those of the unstrained bulk crystals in HSE06, plus any spin–orbit shift, lined up by the atoms' potentials in each slab's middle, and followed to the interface along any field there. The spin–orbit shifts of FeGa₃ and HfPdSn are from r²SCAN in VASP.", "check_against_measurements": {"summary": "The valence offsets were compared with published measurements on 103 pairs, whatever face was measured, and the conduction offsets on 40, many of them derived from measured gaps. They were 0.91 and 0.93 eV off (root mean square). Half of the valence offsets were within 0.38 eV, but 19 missed by over 1 eV, and the worst by 3.9 eV. Sorted afterwards, those with a face that is said to be made neutral by a partly filled plane, or with a warning of a field, did no better than predicting no change, and those with a gap of over 6 eV were about 1.2 eV off. The work and the dipole are unchecked. About a fifth of the library was added after this comparison: most of its magnets, ordered alloys and semimetals, every crystal of over 24 atoms, and those with Pr, Nd or a noble gas.", "properties": {"valence offset": {"bar": "missed, with a mean error in a change of 0.92 eV, against a bar of 0.35 and 1.76 for predicting no change", "least_change_taken_as_resolved": "0.95 eV"}, "conduction offset": {"bar": "missed, with a mean error in a change of 0.70 eV, against a bar of 0.35 and 1.42 for predicting no change", "least_change_taken_as_resolved": "0.95 eV"}}}, "known_limit": "Our DFT code often warns that a k-mesh, which is shifted off Γ, lacks the crystal's symmetry. For 107 bulk crystals with that warning, the HSE06 gaps were within 0.1 eV of VASP's. Its effect on the slabs is untested.", "warnings": ["Nothing tests how far the two crystals would react in time, or whether this interface could be grown. Other faces, endings or oxygen contents can give very different values."], "caution": "Some of these results are doubtful; see the notes after them.", "substrate": {"formula": "FeGa3", "space_group": "P4_2/mnm", "lattice_lengths_A": [6.168, 6.168, 6.461], "face": "(101)", "cells_in_the_ending": 1, "outer_planes_before_relaxing": "Ga, Ga₂ at 0.5 Å, Fe₂ at 1.5 Å, Ga₂ at 1.9 Å (the cut goes through a plane of Ga₂, and leaves it partly filled, with Ga)", "on_the_relaxed_bare_face": "each element's outermost atom lies at a depth of 0.0 Å for Ga and 1.6 Å for Fe", "hse06_gap_eV": 0.9, "r2scan_rvv10_gap_without_spin_orbit_coupling_eV": 0.58, "spin_orbit_coupling_included": true, "bare_ionisation_energy_eV": 4.9, "bare_electron_affinity_eV": 4.0}, "film": {"formula": "HfPdSn", "space_group": "F-43m", "lattice_lengths_A": [6.301, 6.301, 6.301], "face": "(110)", "cells_in_the_ending": 1, "outer_planes_before_relaxing": "HfPdSn, HfPdSn at 2.2 Å", "on_the_relaxed_bare_face": "each element's outermost atom lies at a depth of 0.0 Å for Sn, 0.3 Å for Pd and 0.4 Å for Hf", "note": "The lattice lengths are the unstrained crystal's, and the bare levels the strained film's.", "hse06_gap_eV": 0.58, "r2scan_rvv10_gap_without_spin_orbit_coupling_eV": 0.48, "spin_orbit_coupling_included": true, "bare_ionisation_energy_eV": 4.7, "bare_electron_affinity_eV": 4.11}, "fit": "2 cells of HfPdSn(110) on 1 of FeGa₃(101), with [001] along [010], in 55.1 Å² and 140 atoms; the film is strained by +0.2% and −2.1% in the plane and +1.0% along its normal", "values": {"valence_offset_eV": 0.38, "conduction_offset_eV": 0.05, "work_of_separation_J_per_m2": 2.77, "shortest_distance_across_A": 2.37, "interface_dipole_eV": 0.17, "alignment": "between types I and II, as the two conduction edges are nearly level"}, "standard_errors": {}, "definitions": {"valence_offset_eV": "The film's valence edge less the substrate's.", "conduction_offset_eV": "The film's conduction edge less the substrate's.", "work_of_separation_J_per_m2": "The energy to part the interface into two relaxed slabs, with the film still strained.", "shortest_distance_across_A": "The shortest distance between an atom of the substrate and one of the film.", "interface_dipole_eV": "How far joining raises the film's levels against the substrate's, from where a common vacuum level puts them."}, "search": ["the learned potential PET-MAD, with D3's dispersion, relaxed 48 placings of 3 pairs of endings, and has a work of separation of 2.90 J/m² for this one, against its own bare slabs", "FeGa₃ ends, before relaxing and in one cell of its face, in Ga, Ga₂ at 0.5 Å, Fe₂ at 1.5 Å, Ga₂ at 1.9 Å (the cut goes through a plane of Ga₂, and leaves it partly filled, with Ga)", "HfPdSn ends, before relaxing and in one cell of its face, in HfPdSn, HfPdSn at 2.2 Å"], "other_endings": ["with FeGa₃ ending in Ga, Ga₂ at 0.4 Å, Fe₂ at 0.7 Å, Ga₂ at 1.7 Å (the cut goes through a plane of Ga₂, and leaves it partly filled, with Ga), the search's own cells rank 0.30 J/m² behind in the same DFT, and that pair was taken no further", "with FeGa₃ ending in Ga, Ga at 0.5 Å, Ga at 1.0 Å, Fe₂ at 2.0 Å (the cut goes through a plane of Ga₂, and leaves it partly filled, with Ga), the search's own cells rank 0.38 J/m² behind in the same DFT, and that pair was taken no further"], "bonding": "shortest distance across 2.37 Å (Pd–Ga, the film's atom first); contacts within 1.17 times their covalent radii and 0.7 Å of both atoms' shortest: Pd–Ga 5.4 per nm² at 2.37–2.61 Å, Sn–Ga 1.8 per nm² at 2.66 Å, Hf–Ga 7.3 per nm² at 2.74–3.35 Å, Hf–Fe 3.6 per nm² at 2.78–3.02 Å, Sn–Fe 3.6 per nm² at 2.82–3.12 Å", "structure": {"cell_A": [[6.168, 0.0, 0.0], [0.0, 8.932, 0.0], [0.0, 0.0, 57.6]], "symbols": "Ga Ga Ga Fe Fe Ga Ga Ga Ga Ga Ga Fe Fe Ga Ga Ga Ga Ga Ga Fe Fe Ga Ga Ga Ga Ga Ga Fe Fe Ga Ga Ga Ga Ga Ga Fe Fe Ga Ga Ga Ga Ga Ga Fe Fe Ga Ga Ga Ga Ga Ga Fe Fe Ga Ga Ga Ga Ga Ga Fe Fe Ga Ga Ga Ga Ga Ga Fe Fe Ga Ga Ga Ga Ga Ga Fe Fe Ga Ga Ga Hf Pd Sn Hf Pd Sn Hf Pd Sn Hf Pd Sn Hf Pd Sn Hf Pd Sn Hf Pd Sn Hf Pd Sn Hf Pd Sn Hf Pd Sn Hf Pd Sn Hf Pd Sn Hf Pd Sn Hf Pd Sn Hf Pd Sn Hf Pd Sn Hf Pd Sn Hf Pd Sn Hf Pd Sn Hf Pd Sn", "substrate_atoms": 80, "positions_from_the_learned_potential_A": [[3.17, 2.81, 6.91], [3.97, 5.5, 7.13], [5.2, 1.16, 7.06], [0.87, 0.27, 8.3], [2.16, 4.58, 8.23], [0.86, 2.66, 8.44], [2.05, 7.11, 8.4], [3.06, 0.81, 8.88], [6.16, 5.36, 8.59], [5.24, 7.92, 9.14], [4.06, 3.53, 9.4], [5.2, 1.48, 9.62], [4.04, 5.96, 9.56], [2.05, 4.87, 10.6], [0.94, 0.35, 10.67], [3.09, 7.43, 11.08], [0.0, 2.96, 11.12], [4.03, 1.07, 11.59], [5.23, 5.56, 11.55], [0.97, 4.42, 12.65], [2.12, 8.89, 12.65], [0.96, 6.86, 12.98], [2.13, 2.39, 12.98], [3.08, 5.09, 13.35], [0.0, 0.62, 13.35], [5.21, 3.32, 13.71], [4.04, 7.79, 13.71], [5.2, 5.76, 14.05], [4.05, 1.29, 14.05], [2.13, 0.18, 15.1], [0.96, 4.64, 15.1], [3.08, 2.75, 15.58], [0.0, 7.22, 15.58], [4.04, 5.33, 16.06], [5.21, 0.86, 16.06], [0.97, 8.68, 17.11], [2.12, 4.21, 17.11], [0.96, 2.18, 17.45], [2.13, 6.65, 17.45], [3.08, 0.41, 17.81], [0.0, 4.88, 17.81], [5.21, 7.58, 18.17], [4.04, 3.11, 18.17], [5.2, 1.08, 18.51], [4.05, 5.55, 18.51], [2.13, 4.44, 19.56], [0.96, 8.9, 19.56], [3.08, 7.01, 20.04], [0.0, 2.54, 20.04], [4.04, 0.65, 20.52], [5.21, 5.12, 20.52], [0.97, 4.01, 21.57], [2.12, 8.47, 21.57], [0.96, 6.44, 21.91], [2.13, 1.98, 21.91], [3.08, 4.67, 22.27], [0.0, 0.21, 22.27], [5.21, 2.91, 22.63], [4.04, 7.37, 22.63], [5.2, 5.34, 22.97], [4.05, 0.87, 22.97], [2.14, 8.67, 24.03], [0.95, 4.23, 24.01], [3.02, 2.37, 24.4], [6.13, 6.81, 24.56], [4.08, 4.95, 25.02], [5.21, 0.45, 24.99], [0.94, 8.32, 26.01], [2.18, 3.85, 25.98], [0.88, 1.81, 26.43], [2.3, 6.3, 26.51], [3.03, 0.06, 26.83], [0.13, 4.7, 26.71], [4.9, 7.19, 27.39], [4.07, 2.63, 26.75], [5.13, 0.72, 27.68], [4.27, 4.96, 27.73], [2.24, 3.71, 28.26], [0.87, 8.16, 28.26], [5.51, 2.97, 28.71], [3.02, 7.54, 50.36], [4.55, 0.84, 50.41], [0.01, 7.54, 50.69], [6.06, 5.3, 48.29], [1.43, 7.54, 48.21], [2.97, 5.3, 48.23], [2.98, 7.53, 45.99], [4.52, 5.3, 45.99], [6.07, 7.53, 45.99], [6.06, 0.84, 43.74], [1.44, 7.53, 43.74], [2.98, 5.3, 43.74], [2.98, 7.53, 41.49], [4.52, 5.3, 41.49], [6.07, 7.53, 41.49], [6.06, 5.3, 39.24], [1.44, 7.53, 39.24], [2.98, 0.83, 39.24], [2.98, 7.53, 36.99], [4.52, 0.83, 36.99], [6.07, 7.53, 36.99], [6.05, 5.3, 34.74], [1.44, 7.53, 34.77], [2.99, 5.3, 34.73], [3.02, 7.55, 32.56], [4.53, 5.3, 32.45], [6.06, 7.53, 32.55], [6.0, 5.4, 30.07], [1.49, 7.55, 30.46], [3.03, 5.43, 30.15], [3.02, 3.08, 50.36], [4.55, 5.31, 50.41], [0.01, 3.07, 50.69], [6.06, 0.84, 48.29], [1.43, 3.07, 48.21], [2.97, 0.84, 48.23], [2.98, 3.07, 45.99], [4.52, 0.83, 45.99], [6.07, 3.07, 45.99], [6.06, 5.3, 43.74], [1.44, 3.07, 43.74], [2.98, 0.83, 43.74], [2.98, 3.07, 41.49], [4.52, 0.83, 41.49], [6.07, 3.07, 41.49], [6.06, 0.84, 39.24], [1.44, 3.07, 39.24], [2.98, 5.3, 39.24], [2.98, 3.07, 36.99], [4.52, 5.3, 36.99], [6.07, 3.07, 36.99], [6.05, 0.84, 34.74], [1.44, 3.07, 34.75], [2.97, 0.85, 34.75], [2.98, 3.07, 32.49], [4.5, 0.85, 32.49], [6.05, 3.09, 32.54], [6.12, 0.81, 30.3], [1.38, 3.1, 30.38], [3.11, 0.86, 30.0]], "relaxed_positions_A": [[3.17, 2.81, 6.91], [3.97, 5.5, 7.13], [5.2, 1.16, 7.06], [0.87, 0.27, 8.3], [2.16, 4.58, 8.23], [0.86, 2.66, 8.44], [2.05, 7.11, 8.4], [3.06, 0.81, 8.88], [6.16, 5.36, 8.59], [5.24, 7.92, 9.14], [4.06, 3.53, 9.4], [5.2, 1.48, 9.62], [4.04, 5.96, 9.56], [2.05, 4.87, 10.6], [0.94, 0.35, 10.67], [3.09, 7.43, 11.08], [0.0, 2.96, 11.12], [4.03, 1.07, 11.59], [5.23, 5.56, 11.55], [0.97, 4.42, 12.65], [2.12, 8.89, 12.65], [0.96, 6.86, 12.98], [2.13, 2.39, 12.98], [3.08, 5.09, 13.35], [0.0, 0.62, 13.35], [5.21, 3.32, 13.71], [4.04, 7.79, 13.71], [5.2, 5.76, 14.05], [4.05, 1.29, 14.05], [2.13, 0.18, 15.1], [0.96, 4.64, 15.1], [3.08, 2.75, 15.58], [0.0, 7.22, 15.58], [4.04, 5.33, 16.06], [5.21, 0.86, 16.06], [0.97, 8.68, 17.11], [2.12, 4.21, 17.11], [0.96, 2.18, 17.45], [2.13, 6.65, 17.45], [3.08, 0.41, 17.81], [0.0, 4.88, 17.81], [5.21, 7.58, 18.17], [4.04, 3.11, 18.17], [5.2, 1.08, 18.51], [4.05, 5.55, 18.51], [2.13, 4.44, 19.56], [0.96, 8.9, 19.56], [3.08, 7.01, 20.04], [0.0, 2.54, 20.04], [4.04, 0.65, 20.52], [5.21, 5.12, 20.52], [0.97, 4.01, 21.57], [2.12, 8.47, 21.57], [0.96, 6.44, 21.91], [2.13, 1.98, 21.91], [3.08, 4.67, 22.27], [0.0, 0.21, 22.27], [5.21, 2.91, 22.63], [4.04, 7.37, 22.63], [5.2, 5.34, 22.97], [4.05, 0.87, 22.97], [2.14, 8.68, 24.01], [0.95, 4.25, 24.0], [3.02, 2.35, 24.42], [6.12, 6.82, 24.55], [4.08, 4.92, 25.03], [5.19, 0.43, 25.02], [0.97, 8.33, 25.98], [2.15, 3.85, 25.98], [0.89, 1.78, 26.48], [2.27, 6.29, 26.51], [3.03, 0.06, 26.81], [0.09, 4.72, 26.68], [4.77, 7.2, 27.63], [4.0, 2.61, 26.82], [5.11, 0.7, 27.67], [4.24, 4.95, 27.7], [2.17, 3.81, 28.26], [0.85, 8.08, 28.23], [5.54, 2.95, 28.7], [3.04, 7.51, 50.38], [4.57, 0.81, 50.43], [0.03, 7.5, 50.71], [6.08, 5.27, 48.3], [1.45, 7.5, 48.22], [2.99, 5.27, 48.25], [3.0, 7.5, 46.01], [4.54, 5.26, 46.01], [6.09, 7.5, 46.0], [6.08, 0.8, 43.76], [1.46, 7.5, 43.76], [3.0, 5.26, 43.75], [3.0, 7.5, 41.51], [4.54, 5.26, 41.51], [6.09, 7.5, 41.5], [6.08, 5.27, 39.26], [1.46, 7.5, 39.26], [3.0, 0.8, 39.26], [3.0, 7.5, 37.01], [4.54, 0.8, 37.01], [6.09, 7.5, 37.01], [6.08, 5.27, 34.75], [1.46, 7.5, 34.78], [3.01, 5.26, 34.75], [3.03, 7.5, 32.55], [4.56, 5.26, 32.48], [6.09, 7.49, 32.55], [6.03, 5.33, 30.11], [1.48, 7.49, 30.43], [3.05, 5.38, 30.22], [3.04, 3.04, 50.38], [4.57, 5.27, 50.43], [0.03, 3.04, 50.71], [6.08, 0.8, 48.3], [1.45, 3.03, 48.22], [2.99, 0.8, 48.25], [3.0, 3.03, 46.01], [4.54, 0.8, 46.01], [6.09, 3.03, 46.0], [6.08, 5.27, 43.76], [1.46, 3.03, 43.76], [3.0, 0.8, 43.75], [3.0, 3.03, 41.51], [4.54, 0.8, 41.51], [6.09, 3.03, 41.5], [6.08, 0.8, 39.26], [1.46, 3.03, 39.26], [3.0, 5.26, 39.26], [3.0, 3.03, 37.01], [4.54, 5.26, 37.01], [6.09, 3.03, 37.01], [6.07, 0.8, 34.75], [1.46, 3.03, 34.77], [2.99, 0.8, 34.76], [3.0, 3.02, 32.49], [4.52, 0.8, 32.49], [6.07, 3.04, 32.54], [6.12, 0.74, 30.27], [1.38, 3.03, 30.36], [3.09, 0.81, 30.05]], "largest_force_eV_per_A": 0.046}, "notes_on_the_results": {"warnings": ["The slab of FeGa₃ carries a field, by which its levels are put 0.15 eV lower at the interface than in its middle. The values are less sure for that.", "Alone, the slab of FeGa₃ has states deep in its gap, as a face that isn't fully reconstructed does. Its bare levels, the dipole and the work may therefore be far from a real surface's, and so may the line-up where the crystals hardly bond.", "Alone, the slab of HfPdSn has states deep in its gap, as a face that isn't fully reconstructed does. Its bare levels, the dipole and the work may therefore be far from a real surface's, and so may the line-up where the crystals hardly bond.", "The joined cell has next to no gap in r²SCAN, so the offsets depend on how the states there are filled.", "Alone, the slab of FeGa₃ has rearranged, moving an atom of Ga by 2.7 Å. Its bare levels are that slab's, and the work is measured against it.", "The method joins the film to the table's slab again only where under 0.5 J/m² of work is left, so this joined cell is the search's own, and may not be the lowest. A lower one would have a higher work, and could have another line-up and dipole.", "The comparison with measurements had each search's own bare slabs and joined cell, so it doesn't test a work that is found this way."]}, "run_times": ["structure search with the learned potential PET-MAD and D3 (140 atoms): 442 s on 16 vCPUs (AMD EPYC).", "r²SCAN+rVV10 potentials and edges of a bulk crystal in our DFT code, 2 runs (3 to 16 atoms): 7 to 12 s each on 16 vCPUs (AMD EPYC, Intel Xeon).", "HSE06 band edges of a bulk crystal in our DFT code (16 atoms): 9 s on 60 vCPUs (AMD EPYC).", "HSE06 band edges of a bulk crystal in our DFT code (3 atoms): 8 s on 16 vCPUs (AMD EPYC).", "r²SCAN+rVV10 relaxation of a slab in our DFT code, 7 runs (60 to 140 atoms): 124 to 3,564 s each on 16 vCPUs (AMD EPYC, Intel Xeon).", "r²SCAN+rVV10 single point of a slab in our DFT code, 7 runs (60 to 140 atoms): 138 to 1,174 s each on 16 vCPUs (Intel Xeon).", "r²SCAN+rVV10 single point of the table's slab in our DFT code (80 atoms): 129 s on 16 vCPUs (AMD EPYC).", "HSE06 band edges of FeGa₃, at listed points and over the zone, in our DFT code (16 atoms): 20 s on 16 vCPUs (AMD EPYC).", "HSE06 band edges of HfPdSn, at listed points and over the zone, in our DFT code (3 atoms): 15 s on 16 vCPUs (AMD EPYC)."]}